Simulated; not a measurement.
{"formula": "Ba3SrBiO6", "space_group": "R-3", "property": "surface energy and band edges", "of": {"face": "(1 0 -1 1)", "terminations": ["Ba, with O at 0.28 Å beneath it as cut", "O, with BaSr at 0.41 Å beneath it as cut"]}, "method": {"name": "r²SCAN on a slab", "program": "dft"}, "notes": ["The cut breaks 18.2 Ba–O (2.57 to 3.12 Å), 3.6 Sr–O (2.57 Å) and 1.8 Bi–O (2.14 Å) bonds per nm², for the two new faces together.", "The slab's two sides differ, so its energy and stress are their means, and any pair of numbers is in the order of the terminations.", "The slab is bare and stoichiometric. A learned potential (PET-OMat) chose its cut.", "The values leave out spin–orbit coupling."], "caution": "Some of these results are doubtful; see the notes after them.", "structure": {"cell": {"a": 10.605, "c": 12.554}, "sites": [["Ba", "18f", 0.0043, 0.3608, 0.2489], ["Sr", "6c", 0, 0, 0.2524], ["Bi", "3a", 0, 0, 0], ["Bi", "3b", 0, 0, 0.5], ["O", "18f", 0.0183, 0.1858, 0.3837], ["O", "18f", 0.0273, 0.8525, 0.899]], "relaxed_in": "r²SCAN", "starting_structure": "a guess, made by putting other elements into another crystal's structure, and relaxing or resizing it with learned potentials", "slab": {"atoms": 66, "thickness_A": 22.2, "surface_cell": {"a": 7.42, "b": 7.42, "gamma": 91.3}}}, "values": {"mean_surface_energy_J_per_m2": null, "ionisation_energy_eV": null, "electron_affinity_eV": null}, "ground_state": {"method": "r²SCAN", "program": "dft", "energy_above_hull_meV_per_atom": 7, "magnetic_order": "none"}, "notes_on_the_results": {"notes": ["As cut, the slab has an electric field inside, from a polar cut or from charge that passes between its sides, and it wasn't relaxed. Another termination of this face needn't have one. Such a field tilts a slab's levels, and makes its energy depend on its thickness. So its figures are unreliable, and none is given as a value.", "The remaining notes are on the crystal's structure and ground state.", "At its size, the gap in r²SCAN is typically 20 to 40% too narrow, by our tests, and can be under half the real one."], "on_the_method": {"known_error": "None applies, since it gives no value."}}, "run_times": {"this_property": ["The learned potential PET-OMat, first guess at the structure, which DFT may not use (22 atoms): 7 s on 4 vCPUs (AMD EPYC).", "The learned potential PET-OMat, screening and relaxations of candidate slabs, 4 runs (at most 128 atoms): from 81 s (1 face) to 9.6 min (14 faces) on 16 vCPUs, summing to 16 min.", "r²SCAN relaxation in a fixed cell, 6 runs (cell with vacuum): from 46 s (66 atoms, 9 k-points, 8 steps) to 5.0 min (132 atoms, 6 k-points, 9 steps) on 16 vCPUs, summing to 13 min.", "r²SCAN single point, 22 runs: from 13 s (22 atoms, 84 k-points) to 6.9 min (66 atoms, 48 k-points, cell with vacuum) on 16 vCPUs, summing to 47 min.", "r²SCAN single point (22 atoms, 80 k-points): 62 s on 4 vCPUs (Intel Xeon).", "r²SCAN single point with band energies, 3 runs (bands at 17 k-points, cell with vacuum): from 98 s (66 atoms, 12 k-points) to 5.6 min (132 atoms, 8 k-points) on 16 vCPUs (Intel Xeon), summing to 9.5 min.", "r²SCAN single point with band energies (22 atoms, 54 k-points, bands at 1 k-point): 23 s on 4 vCPUs (Intel Xeon).", "HSE06 single point, 4 runs: from 54 s (22 atoms, 54 k-points) to 15 min (88 atoms, 6 k-points, cell with vacuum) on 16 vCPUs, summing to 23 min.", "Together these used 29 vCPU-hours.", "These runs were for 7 cuts of its faces together."]}}